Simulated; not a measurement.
{"reaction": "Mo((CH3)3CN)2Cl2 + AlH3 → MoH((CH3)3CN)2Cl + AlH2Cl", "what": "Exchange of ligands in the gas: Cl on Mo changes places with H on the Al of AlH3.", "abbreviations": {"(CH3)3CN": "tert-butylimido, bound by N"}, "about": "One reaction of two uncharged molecules in the gas. The first is a precursor for atomic layer or chemical vapour deposition, a fragment of one or the product of its earlier exchanges, and the other a co-reactant, etchant, by-product or radical that it may meet. Such reactions run where doses overlap, and are only analogues of those on a surface. The reaction was listed by rule, so the same pair may react faster in another way, and its molecules may never have been made. Each is taken as a monomer, though some, such as BH3 and many of Al's, dimerise. Formulas show which atoms are joined, and no multiple bonds.", "method": {"program": "PySCF 2.15.1, in Gaussian basis sets with density fitting. Elements beyond Kr have scalar-relativistic core potentials, and lighter ones no relativity.", "search": "The learned potential OrbMol-v2 searched each molecule's shapes, conformers and spins. It sought the path from random guesses with the bonds half made, and by drawing the free molecules together, and followed each saddle down on both sides. Isomers of one complex are taken to interconvert freely.", "structures": "The lowest few forms of each molecule and the lowest path's saddles were relaxed in ωB97X-D3(BJ), in def2-TZVP with def2-SVP on C and H. So were that path's intermediates, and the reactants' complex and the deepest one where the potential binds them by over 34 kJ/mol, in one whole spin. That functional also gave the harmonic vibrations (by finite differences), the dipoles, the Mayer bond orders and the Hirshfeld charges, whose free atoms are spherical, spin-restricted Hartree–Fock ones.", "energies": "Single points on those structures in def2-TZVPD, with no counterpoise correction. ωB97M-V is the main method, and each molecule has the spin that is lowest in it. Open shells are unrestricted, and so is a singlet saddle, pair's complex or molecule with a partly filled d shell, where ωB97X-D3(BJ) finds that lower. Those states were tested for stability only in that functional, from which the others start. The d⁰ molecules of Cr, Ru and Os were tested too, unless a doubt says otherwise, but are taken as open shells only where all four functionals prefer that by 8 kJ/mol or more, since exact exchange favours it. Other singlet molecules are restricted and untested. r²SCAN has no exact exchange, and usually puts barriers too low. Spin–orbit coupling is left out, but for the levels of free O, OH and halogen atoms, which are from separate first-order PBE0 runs in our DFT code.", "thermal_terms": "Ideal gases at 1 bar, of rigid rotors with unscaled harmonic vibrations, each in one conformer. The entropy of modes under about 100 cm⁻¹ is damped by Grimme's formula. All the methods share these terms.", "rates": "Transition-state theory from the free reactants over each saddle, with Eckart's tunnelling. That is in series with their meeting, as hard spheres 5 Å across, and with the products' parting, by detailed balance with such a meeting (or for a single product, with its falling apart at kT/h). They're forward rates, in the limit of high pressure, with any complex in a steady state. An error of 10 kJ/mol changes one eightfold at 300 °C. The shared entropies' error can be tenfold too, and isn't in the spread."}, "known_errors": ["Against measurements on small molecules, ωB97M-V missed three of our five marks. Its reaction enthalpies are off by 7 kJ/mol on average (8%) in 27 cases with no transition metal, which passed, and by 20 (24%) in 14 with one, which missed. Its 16 rates of abstraction are off threefold on average, which passed. Its 12 other rates are off twentyfold, and their changes between like cases by 106%, which missed. The worst are its only two of transition metals: Ti(NMe2)4 with NH3 is ten million times too slow, for no known reason, and Fe(CO)4 with H2, which changes spin, 20,000 times too fast. Its 20 activation energies are off by 7 kJ/mol (42%), which missed. In that order CCSD(T), which lacks that Ti case, is off by 6%, 16%, elevenfold, eightfold and 21%. Four more cases have no calculated rate. Nearly all the rates are of silanes and germanes, and none is of Mo, W, Ru, Rh or Ir, nor of an exchange between centres, a silylation, an addition to an oxo or a transfer of O.", "In 47 random cases with a rate, most of them small, a separate search from other random starts gave one over ten times higher in 1 (2%), by 300,000 times, and over ten times lower in 2.", "DFT refines only the potential's lowest saddle for a stage, unless that fails. "], "molecules": {"Mo((CH3)3CN)2Cl2": {"spin": "singlet", "reacting_bonds": ["Mo–Cl 2.29 Å, order 0.93"], "charges_e": ["Mo +0.70"], "dipole_D": 4.98, "symmetry_number": 2}, "AlH3": {"spin": "singlet", "reacting_bonds": ["Al–H 1.59 Å, order 0.95"], "charges_e": ["Al +0.49"], "dipole_D": 0.0, "symmetry_number": 6}, "MoH((CH3)3CN)2Cl": {"spin": "singlet", "reacting_bonds": ["Mo–H 1.70 Å, order 0.88"], "charges_e": ["Mo +0.64"], "dipole_D": 4.06, "symmetry_number": 1}, "AlH2Cl": {"spin": "singlet", "reacting_bonds": ["Al–Cl 2.10 Å, order 1.18"], "charges_e": ["Al +0.52"], "dipole_D": 1.3, "symmetry_number": 2}}, "reaction_enthalpy_at_298_K_kJ_mol": {"ωB97M-V": -44.9, "PW6B95-D3(BJ)": -36.0, "PBE0-D3(BJ)": -35.0, "r²SCAN-D4": -33.5, "range": "11.4 kJ/mol, 31% of their mean size", "signs": "agree"}, "of_which_zero_point_kJ_mol": 5.1, "reaction_entropy_at_298_K_J_mol_K": 22.5, "ωB97M-V_reaction_free_energy_at_1_bar_kJ_mol": {"100 °C": -53.6, "200 °C": -56.2, "300 °C": -58.8, "400 °C": -61.4}, "paths": [{"whole_spin": "singlet", "tries": 124, "path": "The lowest found. A lower one may exist.", "stages": [{"no_barrier": "On the potential the free reactants can fall together into an intermediate with both the old and the new bonds with no barrier. ωB97X-D3(BJ) single points at 24 places on that approach, from +4 to -151 kJ/mol over those molecules in their lowest spins, show none over 4 kJ/mol, though one between two of them wouldn't show, and that functional and basis tend to bind more than ωB97M-V does."}, {"imaginary_mode_cm-1": "171i", "enthalpy_over_the_free_reactants_at_298_K_kJ_mol": {"ωB97M-V": -105.1, "PW6B95-D3(BJ)": -111.3, "PBE0-D3(BJ)": -107.5, "r²SCAN-D4": -101.9, "range": "9.4 kJ/mol, 9% of their mean size", "signs": "agree"}, "of_which_zero_point_kJ_mol": 13.6, "entropy_at_298_K_J_mol_K": -174.5, "parting": ["Mo–Cl 2.64 Å, order 0.48", "Al–H 2.00 Å, order 0.23"], "forming": ["Mo–H 1.72 Å, order 0.69", "Al–Cl 2.21 Å, order 0.77"], "other_bonds_between_the_two": ["Mo–Al 2.80 Å, order 0.28", "N–Al 2.53 Å, order 0.21"], "charge_on_the_first_reactants_atoms_e": 0.08, "structure_Å": "Mo 0.00 0.00 0.00; C -1.16 1.42 -3.44; H -0.71 0.46 -3.76; H -0.36 2.16 -3.33; H -1.84 1.76 -4.24; C -1.94 1.24 -2.14; C -2.48 2.58 -1.62; H -1.66 3.30 -1.47; H -3.00 2.44 -0.66; H -3.19 3.00 -2.35; C -3.08 0.23 -2.32; H -2.68 -0.74 -2.65; H -3.62 0.08 -1.37; H -3.79 0.59 -3.08; N -1.05 0.73 -1.12; C 1.64 3.00 -0.93; H 1.39 3.33 0.09; H 2.25 3.78 -1.41; H 0.71 2.88 -1.50; C 2.42 1.68 -0.89; C 3.71 1.85 -0.09; H 4.26 0.89 -0.02; H 4.36 2.59 -0.57; H 3.49 2.19 0.94; C 2.70 1.17 -2.31; H 3.31 1.91 -2.86; H 3.28 0.23 -2.28; H 1.77 1.00 -2.85; N 1.57 0.70 -0.20; Cl -1.02 0.46 2.04; Cl 0.92 -2.12 1.26; Al 2.12 -1.75 -0.56; H 0.27 -1.26 -1.15; H 1.92 -2.78 -1.75; H 3.59 -1.30 -0.21"}], "lowest_complexes_found": [{"what": "the products' complex", "enthalpy_over_the_free_reactants_at_298_K_kJ_mol": {"ωB97M-V": -186.5, "PW6B95-D3(BJ)": -185.5, "PBE0-D3(BJ)": -185.5, "r²SCAN-D4": -183.1, "range": "3.4 kJ/mol, 2% of their mean size", "signs": "agree"}, "entropy_at_298_K_J_mol_K": -170.4, "parting": ["Mo–Cl 4.18 Å, order 0.02", "Al–H 3.17 Å, order 0.00"], "forming": ["Mo–H 1.69 Å, order 0.93", "Al–Cl 2.13 Å, order 1.08"], "other_bonds_between_the_two": ["Mo–Al 2.77 Å, order 0.24", "Mo–H 1.99 Å, order 0.38", "N–Al 1.94 Å, order 0.66"], "charge_on_the_first_reactants_atoms_e": 0.02}, {"what": "the reactants' complex", "enthalpy_over_the_free_reactants_at_298_K_kJ_mol": {"ωB97M-V": -119.0, "PW6B95-D3(BJ)": -126.9, "PBE0-D3(BJ)": -126.2, "r²SCAN-D4": -127.3, "range": "8.3 kJ/mol, 7% of their mean size", "signs": "agree"}, "entropy_at_298_K_J_mol_K": -170.9, "parting": ["Mo–Cl 2.29 Å, order 1.03", "Al–H 1.67 Å, order 0.56"], "forming": ["Mo–H 2.04 Å, order 0.34", "Al–Cl 3.78 Å, order 0.00"], "other_bonds_between_the_two": ["Mo–Al 2.82 Å, order 0.24", "N–Al 1.97 Å, order 0.59"], "charge_on_the_first_reactants_atoms_e": 0.19}, {"what": "an intermediate with both the old and the new bonds", "enthalpy_over_the_free_reactants_at_298_K_kJ_mol": {"ωB97M-V": -124.3, "PW6B95-D3(BJ)": -128.3, "PBE0-D3(BJ)": -128.7, "r²SCAN-D4": -124.8, "range": "4.4 kJ/mol, 3% of their mean size", "signs": "agree"}, "entropy_at_298_K_J_mol_K": -153.5, "parting": ["Mo–Cl 2.59 Å, order 0.46", "Al–H 1.72 Å, order 0.42"], "forming": ["Mo–H 1.81 Å, order 0.46", "Al–Cl 2.21 Å, order 0.76"], "other_bonds_between_the_two": ["Mo–Al 2.96 Å, order 0.24"], "charge_on_the_first_reactants_atoms_e": 0.09}]}], "rates": {"°C": [100, 200, 300, 400], "log10_rate_constant_cm3_per_molecule_and_s": {"ωB97M-V": [-9.4, -9.3, -9.3, -9.2], "PW6B95-D3(BJ)": [-9.4, -9.3, -9.3, -9.2], "PBE0-D3(BJ)": [-9.4, -9.3, -9.3, -9.2], "r²SCAN-D4": [-9.4, -9.3, -9.3, -9.2], "range": [0.0, 0.0, 0.0, 0.0]}, "ωB97M-V_log10_chance_per_collision": [0.0, 0.0, 0.0, 0.0], "ωB97M-V_limited_at_300_°C_by": "the reactants' meeting, so this is only a ceiling, and the need to line up can make the real rate far lower", "ωB97M-V_tunnelling_factor_at_the_highest_saddle": [1.0, 1.0, 1.0, 1.0]}, "doubts": ["Some of these results are doubtful; see the notes after them."], "notes_on_the_results": {"doubts": ["Its highest saddle lies below the free reactants in electronic energy, where transition-state theory overstates the rate.", "At 100 °C and 1 bar a complex's free energy in ωB97M-V is 69 kJ/mol under both the free reactants' and the products'. So once collisions have cooled it the pair can be held there, and the products may come far more slowly than this rate, which counts only free reactants."]}, "run_times": ["search over shapes, conformers and spins, with the learned potential OrbMol-v2, 2 runs (31 atoms): 95 to 160 s each on 16 vCPUs (AMD EPYC, Intel Xeon).", "ωB97X-D3(BJ) relaxations and vibrations, and single points in four functionals, in PySCF, 2 runs (31 atoms): 3,631 to 3,933 s each on 16 vCPUs (AMD EPYC, Intel Xeon).", "search over shapes, conformers and spins, with the learned potential OrbMol-v2, 2 runs (4 atoms): 13 to 14 s each on 4 vCPUs (Intel Xeon).", "ωB97X-D3(BJ) relaxations and vibrations, and single points in four functionals, in PySCF, 2 runs (4 atoms): 15 to 25 s each on 4 vCPUs (AMD EPYC).", "search for a reaction's path, with the learned potential OrbMol-v2 (35 atoms): 2,586 s on 16 vCPUs (AMD EPYC).", "ωB97X-D3(BJ) single points along a path, in PySCF (35 atoms): 1,285 s on 32 vCPUs (AMD EPYC).", "ωB97X-D3(BJ) saddle search and vibrations, and single points in four functionals, in PySCF (35 atoms): 6,212 s on 32 vCPUs (Intel Xeon).", "ωB97X-D3(BJ) relaxation of a complex, its vibrations, and single points in four functionals, in PySCF, 3 runs (35 atoms): 4,363 to 6,492 s each on 32 vCPUs (AMD EPYC)."]}